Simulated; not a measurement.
{"film": "amorphous Ga–Zn oxide (Ga:Zn = 1:1)", "defect": "an oxygen vacancy", "series": "Oxygen vacancies in amorphous Ga–Zn oxide (Ga:Zn = 1:1), from site to site", "method": "Plane-wave PAW DFT in our DFT code, at the one k-point (¼, ¼, ¼) and at the film's own fixed lattice. r²SCAN found the structures, with the middle of a smooth cutoff at 330 eV in the searches and then at 540 eV. HSE06, DD-PBE0 and HISS are single points at those structures, at 510 eV. DD-PBE0 has 1/ε∞ = 0.306 of exact exchange, by the film's calculated ε∞, and HISS is a double range-separated hybrid. An even number of electrons was relaxed without spin, and then tested for a lower magnetic state in r²SCAN, but in the hybrids only at saddles with a narrow gap. \"HSE06, relaxed\" is no single point, but has each structure converged again in HSE06. At each charge DFT relaxed starting structures about the site, and for a full shell that stayed there a learned potential proposed more. The lowest form at the site was taken, which needn't be the lowest in the cell. Where hops were searched, it then settled, step by step, into any lower minimum that it reaches with its electrons kept, either over less than 0.2 eV or, if that minimum is no hop away, by a way no higher than its lowest hop. Values are for the settled form unless they say otherwise. A vacancy lies at that O site of the perfect film which is left over when all O are matched to those by the least movement, so it can move while trapped electrons stay on some of the same metals. An ionised one often settles at another site, and its main level then includes that move. Annealing, which wasn't done, would let an ionised one find lower sites and the glass close up further about it, and so raise its levels. A hop moves an O or H by over 1.5 Å to another site, or changes what an H is bonded to. It keeps any trapped electrons at every minimum and saddle on its way, and in r²SCAN has a barrier back of at least 0.15 eV. Its barrier is r²SCAN's highest saddle over the start, with no zero-point energy or correction for images. Where it has several, those within 0.1 eV of that one were tested too, and some lower ones, as where its prefactor is large. Its rate adds the waiting time over any of them that lengthens the wait by a quarter or more in some method. An untested one may still be the slowest. A rate is along that one way, and counts no time in any minimum but the start. A hop's end may fall further. A single hop may be undone, so these aren't the activation energies of diffusion. Climbing-image nudged elastic bands (NEBs) ran towards the likeliest neighbouring minima. A saddle was sought at each hump, and any that converged was relaxed down both sides, until saddles, or NEBs with no hump, joined the two ends, or a few rounds had run. The lowest hops found are given, with each sort of end in turn. Rates are from harmonic transition-state theory with quantum modes and no thermal expansion, times Skodje and Truhlar's tunnelling factor for a parabolic barrier. A prefactor is one saddle's rate divided by exp(−barrier/kT), so it includes the zero-point energy, which the barrier leaves out. Every method's rate has r²SCAN's prefactor, in which any other mode within 15 cm⁻¹ of zero counts as 15. The modes are the whole cell's, at the lower cutoff. Structures and charges are r²SCAN's. In, Ga and Zn count as bonded to O within 2.65, 2.35 and 2.5 Å, and to H within 2.45, 2.2 and 2.25. A bond to O is broken or made if it passes that by 0.15 Å on both sides. Coordinates are in Å from the O, the vacant site, the H or the middle of two H.", "film's_making": "The film is modelled by 8 cubic, periodic and stoichiometric cells of 162 atoms, with no surface and no hydrogen of their own. A learned potential cooled each from a melt, at 10 K/ps from 1,900 to 700 K, at no pressure. r²SCAN relaxed the cells to zero pressure, though a cube keeps a shear stress of about 1 GPa, and aged them: it put a vacancy (neutral, and +2) or a proton at each O, or a hydride beside each metal atom, relaxed, undid that and relaxed again, and kept any form that was over 0.04 eV lower with no O–O or metal–metal bond. A wider search can still find lower ones. A sputtered or ALD film isn't made so, and its structure may differ.", "known_errors": "At 34 sites r²SCAN's search was repeated with twice the effort and another seed. Of their 50 lowest barriers, 37 stayed within 0.05 eV. The rest moved by a median of 24%, and three several-fold, mostly as the defect began in another form. At the full cutoff and with opposite finite differences, 12 hops' r²SCAN prefactors moved by 0.08 of a decade (root mean square; 20%), but the harmonic approximation itself wasn't tested. Converged again in cells eight times as large, in r²SCAN at the lower cutoff, 61 barriers moved by 0.10 eV (root mean square; 12% of their mean), and most where the defect rearranges the film widely. Nine more had saddles whose filled level lay over r²SCAN's conduction edge or within 0.3 eV of it, and at least four of those ionised. Even with their electrons kept at the defect, the nine fell by 25% on average (17% in HSE06 at those structures), and two by over 75%. At the same structures, 31 r²SCAN barriers differed in VASP by 0.05 eV (root mean square; 6%). Against the RPA at the same structures, 36 barriers of defects with H were on average 12% lower in r²SCAN, and 7 to 8% in HSE06 and DD-PBE0, while HISS's scattered by 12%. For 24 of bare vacancies, the root mean square difference was 5% in HSE06 and DD-PBE0, 10% in r²SCAN and 14% in HISS. ", "lab_check": "We found no measured barrier or rate that is known to be this defect's, so these values are unchecked. Models of films' anneals and transistors' drift that were built on like calculations have missed their tests against measurements.", "cell": {"atoms": "Ga36 Zn36 O90", "side_Å": 12.61, "film's_density_g/cm³": 5.17}, "site": "cell 1, site 138 (Ga2Zn2), an O that was chosen at random, apart from its cell's others", "charges": [{"charge": "+2", "start": {"vacant_O_site_in_the_perfect_film": {"its_metals_(and_how_many_O_each_has)": "Ga at 1.92 Å (4 O), Ga at 1.96 Å (4 O), Zn at 2.00 Å (4 O), Zn at 2.21 Å (4 O)", "Bader_charge_e": -1.32, "electron's_potential_energy_over_the_mean_at_O_eV": -0.34}}, "search": "11 relaxations at neighbouring places, 22 NEBs and 19 saddles", "hops": [{"hop": "the vacancy moves", "saddles_on_the_way": 3, "at_the_highest": "a rearrangement on the way", "film's_change": {"furthest_move": "O by 3.10 Å", "move_over_0.5_Å": "5 O, 1 Zn and 2 Ga", "bonds_broken": "3 Ga–O and 4 Zn–O", "bonds_made": "3 Ga–O and 5 Zn–O"}, "saddle": {"its_unstable_mode_moves_most": "O", "moving_O's_metals": "Ga at 1.82 Å (4 O), Zn at 1.96 Å (4 O), Zn at 2.31 Å (4 O), Zn at 2.38 Å (5 O)", "atoms_within_3.5_Å_of_the_moving_O_xyz": "O 0.00 0.00 0.00; Ga 1.78 0.41 0.01; Zn -0.90 1.15 1.31; Zn -0.58 -2.23 0.14; Zn -0.13 1.70 -1.66; O 2.00 -0.34 -1.79; O -2.12 -1.60 1.15; O 1.83 2.22 -0.56; O -0.41 -2.31 -1.84; O -2.79 1.25 0.69; Ga 0.66 -1.18 -2.87; O 2.83 0.02 1.46; O -0.29 2.95 1.31; O -1.05 0.31 3.09; Ga -3.26 -0.46 0.14; O -1.88 1.62 -2.29", "imaginary_wavenumber_cm⁻¹": 143}, "end": {"metals_about_the_emptied_site": "Ga2Zn"}, "end_over_the_start_eV": {"r²SCAN": -0.54, "HSE06": -0.6, "DD-PBE0": -0.6, "HISS": -0.65, "HSE06, relaxed": -0.6}, "barrier_eV": {"r²SCAN": 0.66, "HSE06": 0.75, "DD-PBE0": 0.86, "HISS": 1.08, "HSE06, relaxed": 0.75}, "barrier's_range_across_methods": {"eV": 0.41, "percent_of_their_mean": 50}, "zero-point_change_eV": -0.13, "other_saddles_that_slow_it": [{"over_r²SCAN's_highest_eV": {"r²SCAN": -0.08, "HSE06": -0.13, "DD-PBE0": -0.16, "HISS": -0.28}, "imaginary_wavenumber_cm⁻¹": 51, "zero-point_change_eV": -0.06, "prefactor_THz": {"100 °C": 4.8, "250 °C": 3.7, "400 °C": 3.3}}, {"over_r²SCAN's_highest_eV": {"r²SCAN": -0.27, "HSE06": -0.33, "DD-PBE0": -0.43, "HISS": -0.62}, "imaginary_wavenumber_cm⁻¹": 88, "zero-point_change_eV": -0.01, "prefactor_THz": {"100 °C": 3.1, "250 °C": 3.0, "400 °C": 3.0}}], "rates": {"100 °C": {"prefactor_THz": 640.0, "log10_of_the_rate_per_second": {"r²SCAN": 4.8, "HSE06": 4.1, "DD-PBE0": 2.9, "HISS": 0.3, "HSE06, relaxed": 4.1}, "range_in_decades": 4.5}, "250 °C": {"prefactor_THz": 360.0, "log10_of_the_rate_per_second": {"r²SCAN": 6.9, "HSE06": 6.5, "DD-PBE0": 5.7, "HISS": 4.1, "HSE06, relaxed": 6.5}, "range_in_decades": 2.8}, "400 °C": {"prefactor_THz": 280.0, "log10_of_the_rate_per_second": {"r²SCAN": 8.1, "HSE06": 7.8, "DD-PBE0": 7.2, "HISS": 6.2, "HSE06, relaxed": 7.8}, "range_in_decades": 1.9}}, "notes": ["Its rates count the other saddles given too, while the barrier and the prefactor beside them are those of r²SCAN's highest alone. A height over it is from single points at both saddles, as the search left them, with spin tested only at a narrow gap. Relaxed HSE06 takes HSE06's."]}, {"hop": "the vacancy moves", "saddles_on_the_way": 2, "film's_change": {"furthest_move": "O by 2.70 Å", "move_over_0.5_Å": "3 O, 3 Ga and 2 Zn", "bonds_broken": "2 Ga–O and 1 Zn–O", "bonds_made": "2 Ga–O and 2 Zn–O"}, "saddle": {"its_unstable_mode_moves_most": "O", "moving_O's_metals": "Ga at 1.72 Å (3 O), Zn at 1.88 Å (3 O)", "atoms_within_3.5_Å_of_the_moving_O_xyz": "O 0.00 0.00 0.00; Ga 0.00 0.33 1.69; Zn 0.59 -1.44 -1.05; O 0.71 2.50 -1.19; O 0.37 -0.75 -2.85; O 0.01 2.05 2.16; O 0.27 -2.97 0.01; Zn -0.23 3.05 0.41; O 0.31 -0.76 3.10; O -2.24 0.62 -2.42; Ga -2.86 1.54 -0.92; Ga -1.50 -1.02 -2.91; O -2.20 -2.16 -1.59; Ga 2.47 2.26 -0.96", "imaginary_wavenumber_cm⁻¹": 71}, "end": {"metals_about_the_emptied_site": "Ga2Zn"}, "end_over_the_start_eV": {"r²SCAN": -0.32, "HSE06": -0.31, "DD-PBE0": -0.33, "HISS": -0.39, "HSE06, relaxed": -0.31}, "barrier_eV": {"r²SCAN": 0.73, "HSE06": 0.74, "DD-PBE0": 0.74, "HISS": 0.77, "HSE06, relaxed": 0.74}, "barrier's_range_across_methods": {"eV": 0.04, "percent_of_their_mean": 6}, "zero-point_change_eV": 0.0, "rates": {"100 °C": {"prefactor_THz": 2.0, "log10_of_the_rate_per_second": {"r²SCAN": 2.4, "HSE06": 2.3, "DD-PBE0": 2.3, "HISS": 1.8, "HSE06, relaxed": 2.3}, "range_in_decades": 0.6}, "250 °C": {"prefactor_THz": 2.1, "log10_of_the_rate_per_second": {"r²SCAN": 5.3, "HSE06": 5.2, "DD-PBE0": 5.2, "HISS": 4.8, "HSE06, relaxed": 5.2}, "range_in_decades": 0.4}, "400 °C": {"prefactor_THz": 2.1, "log10_of_the_rate_per_second": {"r²SCAN": 6.8, "HSE06": 6.8, "DD-PBE0": 6.8, "HISS": 6.5, "HSE06, relaxed": 6.8}, "range_in_decades": 0.3}}}, {"hop": "the vacancy moves", "saddles_on_the_way": 2, "film's_change": {"furthest_move": "O by 2.35 Å", "move_over_0.5_Å": "2 O, 4 Zn and 1 Ga", "bonds_broken": "1 Ga–O and 3 Zn–O", "bonds_made": "1 Ga–O and 4 Zn–O"}, "saddle": {"its_unstable_mode_moves_most": "O", "moving_O's_metals": "Ga at 1.80 Å (4 O), Zn at 1.89 Å (4 O), Zn at 1.94 Å (4 O)", "atoms_within_3.5_Å_of_the_moving_O_xyz": "O 0.00 0.00 0.00; Ga -0.61 0.11 1.69; Zn 0.18 -1.65 -0.90; Zn 0.46 1.61 -0.99; Zn -2.26 0.49 -1.19; O -0.72 -1.70 2.13; O -1.34 2.31 -0.99; O -1.35 -1.07 -2.26; O 0.63 1.23 2.55; O 1.29 0.83 -2.65; O -3.00 -0.69 0.21; O 1.89 2.50 -0.02; O -0.30 -3.33 -0.21; O 1.43 -1.86 -2.47; O -2.18 0.67 2.61; Zn 0.16 -0.63 -3.43", "imaginary_wavenumber_cm⁻¹": 66}, "end": {"metals_about_the_emptied_site": "GaZn3"}, "end_over_the_start_eV": {"r²SCAN": 0.57, "HSE06": 0.59, "DD-PBE0": 0.67, "HISS": 0.84, "HSE06, relaxed": 0.59}, "barrier_eV": {"r²SCAN": 1.18, "HSE06": 1.23, "DD-PBE0": 1.29, "HISS": 1.43, "HSE06, relaxed": 1.23}, "barrier's_range_across_methods": {"eV": 0.25, "percent_of_their_mean": 19}, "zero-point_change_eV": -0.07, "rates": {"100 °C": {"prefactor_THz": 28.0, "log10_of_the_rate_per_second": {"r²SCAN": -2.5, "HSE06": -3.1, "DD-PBE0": -4.0, "HISS": -5.8, "HSE06, relaxed": -3.2}, "range_in_decades": 3.3}, "250 °C": {"prefactor_THz": 22.0, "log10_of_the_rate_per_second": {"r²SCAN": 2.0, "HSE06": 1.5, "DD-PBE0": 0.9, "HISS": -0.4, "HSE06, relaxed": 1.5}, "range_in_decades": 2.4}, "400 °C": {"prefactor_THz": 19.0, "log10_of_the_rate_per_second": {"r²SCAN": 4.4, "HSE06": 4.1, "DD-PBE0": 3.6, "HISS": 2.6, "HSE06, relaxed": 4.1}, "range_in_decades": 1.8}}}]}, {"charge": "0", "start": {"vacant_O_site_in_the_perfect_film": {"its_metals_(and_how_many_O_each_has)": "Ga at 1.92 Å (4 O), Ga at 1.96 Å (4 O), Zn at 2.00 Å (4 O), Zn at 2.21 Å (4 O)", "Bader_charge_e": -1.32, "electron's_potential_energy_over_the_mean_at_O_eV": -0.34}, "trapped_electrons": {"of_the_highest_filled_level": "Zn with 3 O has 15% (and gains 0.41 e), Ga with 3 O has 14% (and gains 0.57 e), Ga with 3 O has 8% (and gains 0.31 e)", "closest_of_those_metals": "Zn–Ga at 2.57 Å, against 3.03 in the perfect film"}}, "search": "12 relaxations at neighbouring places, 34 NEBs and 41 saddles", "ionising": "It can give electrons to the conduction band. In r²SCAN the lowest such way found has its top 0.80 eV over the start. That is only an upper bound, and has no rate, since the band lies well over its true edge at this k-point. That way is lower than any hop that was found at this charge, so in r²SCAN it would probably ionise first.", "hops": [{"hop": "the vacancy moves", "saddles_on_the_way": 2, "film's_change": {"furthest_move": "O by 3.21 Å", "move_over_0.5_Å": "2 O and 1 Ga", "bonds_broken": "3 Zn–O", "bonds_made": "1 Ga–O and 3 Zn–O"}, "saddle": {"its_unstable_mode_moves_most": "O", "moving_O's_metals": "Ga at 1.84 Å (3 O), Zn at 1.93 Å (4 O), Ga at 2.35 Å (4 O), Zn at 2.40 Å (4 O)", "atoms_within_3.5_Å_of_the_moving_O_xyz": "O 0.00 0.00 0.00; Ga 1.61 -0.88 -0.14; Zn -0.67 1.58 0.89; Ga -0.75 -1.08 1.95; Zn 0.25 1.17 -2.08; O 1.81 -0.20 -2.04; O -0.50 0.55 2.66; O -2.56 1.33 0.48; O -2.11 -1.75 1.07; Ga -2.92 -0.45 0.06; O 2.90 -0.03 1.03; O -2.66 -0.95 -1.75; Zn 0.69 -3.19 -0.73; O 0.13 3.24 0.83; O -0.12 -2.37 -2.41; O -1.51 1.71 -2.51", "imaginary_wavenumber_cm⁻¹": 214}, "end": {"trapped_electrons": {"of_the_highest_filled_level": "Ga with 3 O has 23% (and gains 0.75 e), Zn with 4 O has 16% (and gains 0.35 e)", "closest_of_those_metals": "Ga–Zn at 2.43 Å, against 3.04 in the perfect film"}, "metals_about_the_emptied_site": "Ga2Zn"}, "end_over_the_start_eV": {"r²SCAN": 0.2, "HSE06": 0.2, "DD-PBE0": 0.21, "HISS": 0.22, "HSE06, relaxed": 0.2}, "barrier_eV": {"r²SCAN": 1.08, "HSE06": 1.14, "DD-PBE0": 1.22, "HISS": 1.37, "HSE06, relaxed": 1.15}, "barrier's_range_across_methods": {"eV": 0.28, "percent_of_their_mean": 24}, "zero-point_change_eV": -0.07, "other_saddles_that_slow_it": [{"over_r²SCAN's_highest_eV": {"r²SCAN": -0.22, "HSE06": -0.25, "DD-PBE0": -0.26, "HISS": -0.32}, "imaginary_wavenumber_cm⁻¹": 62, "zero-point_change_eV": -0.02, "prefactor_THz": {"100 °C": 6.3, "250 °C": 5.7, "400 °C": 5.4}}], "rates": {"100 °C": {"prefactor_THz": 190.0, "log10_of_the_rate_per_second": {"r²SCAN": -0.4, "HSE06": -1.1, "DD-PBE0": -2.2, "HISS": -4.2, "HSE06, relaxed": -1.2}, "range_in_decades": 3.8}, "250 °C": {"prefactor_THz": 150.0, "log10_of_the_rate_per_second": {"r²SCAN": 3.7, "HSE06": 3.1, "DD-PBE0": 2.4, "HISS": 1.0, "HSE06, relaxed": 3.1}, "range_in_decades": 2.7}, "400 °C": {"prefactor_THz": 130.0, "log10_of_the_rate_per_second": {"r²SCAN": 5.8, "HSE06": 5.5, "DD-PBE0": 4.9, "HISS": 3.9, "HSE06, relaxed": 5.4}, "range_in_decades": 2.0}}, "notes": ["Its rates count the other saddle given too, while the barrier and the prefactor beside them are those of r²SCAN's highest alone. A height over it is from single points at both saddles, as the search left them, with spin tested only at a narrow gap. Relaxed HSE06 takes HSE06's."]}], "notes": ["Its first way out only rearranged the O about it, while its electrons stayed on the same two metals. The search went on past such minima, and counted them as its own site."]}], "note_on_the_runs": "A run of rough relaxations has up to four, with the time of all and the steps of the longest.", "run_times": ["rough r²SCAN relaxations of a search, in our DFT code, 6 runs (161 atoms): 311 to 908 s each on 4 vCPUs (AMD EPYC, Intel Xeon).", "rough r²SCAN bands, with their saddles and descents, in our DFT code, 40 runs (161 atoms): 273 to 5,317 s each on 4 vCPUs (AMD EPYC, Intel Xeon).", "r²SCAN saddle search and single point, in our DFT code, 5 runs (161 atoms): 164 to 362 s each on 8 vCPUs (AMD EPYC, Intel Xeon).", "single points in HSE06, DD-PBE0, HISS, with the search for lower states, in our DFT code, 8 runs (161 atoms): 39 to 53 s each on one H100.", "HSE06 saddle search and single point, in our DFT code, 4 runs (161 atoms): 28 to 29 s each on one H100.", "r²SCAN relaxation and single point, in our DFT code, 4 runs (161 atoms): 152 to 311 s each on 8 vCPUs (AMD EPYC, Intel Xeon).", "HSE06 relaxation and single point, in our DFT code, 4 runs (161 atoms): 20 to 33 s each on one H100.", "the whole cell's rough r²SCAN force constants, by finite differences, in our DFT code, 9 runs (161 atoms): 140 to 189 s each on one H100.", "rough r²SCAN bands, with their saddles and descents, in our DFT code, 16 runs (161 atoms): 334 to 1,939 s each on 8 vCPUs (AMD EPYC, Intel Xeon).", "single points in r²SCAN, HSE06, DD-PBE0, HISS, with the search for lower states, in our DFT code, 5 runs (161 atoms): 37 to 58 s each on one H100."]}